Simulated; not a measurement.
{"formula": "Cu6PaO8Cl", "space_group": "Fm-3m", "property": "magnetic ground state among collinear orders", "method": {"name": "r²SCAN", "program": "dft", "known_error": "On insulators without a U in our tests, it told rightly whether a magnet has a net moment or is an antiferromagnet in 124 of 135, missed measured ordered moments by 0.4 μB on average, and gave an order to 9 of 22 that really have none. Its competing phases and elements may have used any of our builds. Put on one zero, their energies agreed within 0.13 meV per atom in nine of ten, but about one magnetic run in fifty ended in another state."}, "notes": ["The moments are spins alone, and a site's is that within a sphere whose radius is about 0.4 of its atom's shortest bond.", "The values with spin–orbit coupling rest on a further run, with no atom moved and the spins started along c. All the others leave it out.", "Few compounds of Pa have been made, so a missing competing phase is likelier than usual."], "caution": "Some of these results are doubtful; see the notes after them.", "values": {"magnetic_order": "antiferromagnetic", "kind_of_order_is_decided_in_this_method": true, "net_moment_μB_per_formula_unit": 0.0, "site_moments_μB": {"Cu": [0.58, -0.58], "O": [0.07, -0.07]}, "with_spin_orbit": {"sizes_of_spin_moments_μB": {"Cu": 0.58}}, "without_it_on_the_same_k_points": {"sizes_of_spin_moments_μB": {"Cu": 0.58}}, "list_of_orders": [{"order": "the ground state's order (spins opposed in 2/3 of the Cu–Cu pairs at 3.29 Å, 1/3 at 4.66 Å and 2/3 at 5.70 Å)", "energy_meV_per_magnetic_atom": -49}, {"order": "spins opposed in 2/3 of the Cu–Cu pairs at 3.29 Å, 1/3 at 4.66 Å and 1/3 at 5.70 Å", "energy_meV_per_magnetic_atom": -46}, {"order": "spins opposed in 2/3 of the Cu–Cu pairs at 3.29 Å, 4/9 at 4.66 Å and 1/3 at 5.70 Å", "energy_meV_per_magnetic_atom": -45}, {"order": "spins opposed in 2/3 of the Cu–Cu pairs at 3.29 Å, none at 4.66 Å and 2/3 at 5.70 Å", "energy_meV_per_magnetic_atom": -39}, {"order": "parallel spins", "energy_meV_per_magnetic_atom": 0}]}, "structure": {"cell": {"a": 9.302}, "sites": [["Cu", "24d", 0, 0.25, 0.25], ["Pa", "4a", 0, 0, 0], ["O", "32f", 0.1419, 0.1419, 0.1419], ["Cl", "4b", 0.5, 0.5, 0.5]], "relaxed_in": "r²SCAN", "starting_structure": "a guess, made by putting other elements into another crystal's structure, and relaxing or resizing it with learned potentials"}, "ground_state": {"method": "r²SCAN", "program": "dft", "energy_above_hull_meV_per_atom": 0}, "notes_on_the_results": {"notes": ["By their coarse meshes of k-points, the list's energies can be several meV off.", "The crystal's relaxation began in space group R3m with 16 atoms in the primitive cell, and ended within 0.03 Å of the higher symmetry of space group Fm-3m.", "Spins are opposed in 2/3 of the Cu–Cu pairs at 3.29 Å and in 1/3 at 4.65 Å.", "This is the lowest state found from 11 collinear starts. The list's distances and energies, per Cu, are from rougher runs with fewer k-points, on the structure relaxed from parallel spins. With the two compared states relaxed and with the full k-points, this state lies 50 meV per Cu below parallel spins. The list leaves out further states, from −39 up.", "Without a U, the gap in r²SCAN of a compound with moments on an open d shell can be several times too narrow."]}}